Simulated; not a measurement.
{"capacitor": "A film of monoclinic (P2₁/c) ZrO₂ (001), 8 cation planes thick, at the polar bulk's lattice, between Ir(110) electrodes", "model": "It's a periodic stack at 0 K, which starts as one domain with abrupt, coherent interfaces, though the search may move their outermost anions. One slab of the electrode joins the film's top to the next image's bottom, which shorts the capacitor. The cell's area is 80.0 Å², each plane has 6 of the film's cations, and the electrodes are strained onto it. Below, the bulk is a crystal that is held at the film's lattice in the plane, and relaxed across it. Unless a change is named, the film starts stoichiometric, with each face ending in half of a plane of O, one for each outermost cation. Its twofold axis lies in the plane, along the polar bulk's long axis, and is listed first. Polarisation is counted from the cubic fluorite's, with every O kept between its two planes of cations.", "method": "Plane-wave PAW DFT in VASP 6.6.1 at 520 eV, with 2 irreducible k-points, Gaussian smearing of 0.15 eV and no spin. For each face the learned potential PET-MAD proposed structures, from a basin-hopping search of the registry and the outermost atoms' places, at one orientation of the electrode. Where it found several low ones, they were ranked by three DFT steps each, in a film of 6 cation planes whose middle was held as in the bulk. The whole stack's atoms and its third cell vector were then relaxed in r²SCAN+rVV10, with PET-MAD proposing the steps. Every other method is a single point on that structure. A barrier is the distance from the Fermi level to the film's band edge, extrapolated to its outermost cations along the straight line of the electrostatic potential at its middle's atoms, whose slope is the field. In a polar (001) fluorite that line is fitted with a tail from each face, which falls to 31% a plane, so its field is the one that the middle would have without the faces' distortions. r²SCAN+rVV10's edges are those of a crystal that repeats the film's middle, on a Γ-centred mesh and without spin–orbit coupling. Each other method's edges are those, moved by its difference from r²SCAN+rVV10 in the bulk. r²SCAN+rVV10, PBEsol, LDA and RPBE, whose gaps are too small, are each self-consistent in the whole stack, as is TASK, whose gap is wider. The values with HSE06's edges keep r²SCAN+rVV10's potential and Fermi level in the stack. The polarisation is the Berry phase of the crystal that repeats the middle, and the displacement field adds the electrons' response to the film's field, by PBEsol's optical permittivity. A layer's offset is null where it lacks a fifth or more of the bulk's anions. A contact is a pair within 1.2 times the sum of its covalent radii, and isn't a bond where anions lie between two metals.", "known_errors": "These ideal interfaces miss our marks against measured ones, which are rough, oxidised and full of defects. Our 52 barriers with HSE06's edges are a mean of 0.6 eV (28%) off, counting three that we couldn't calculate as wholly wrong, and their changes between electrodes 0.47 eV (94%), with 71% of signs right. In GaN the Fermi level always came out too near the valence band, by up to 1.2 eV. In our own tests, HSE06 in the whole stack differed from its edges alone by a mean of 0.15 eV, and by up to 0.7 (25%). An electrode twice as thick moved two stacks' barriers by up to 0.07 eV (3%), and Quantum ESPRESSO matched VASP's PBEsol barriers to a mean of 0.01 eV (under 1%). These energies have no measured values to be checked against. Faces of nearly the same energy can have very different barriers, and the search can miss a lower one. Between HfO₂, Hf₀.₅Zr₀.₅O₂ and ZrO₂ on one electrode, beyond the usual shift between those films, 30% of the barriers differed by over 0.25 eV (14% of their mean), and the worst by 2.5 eV, which can reverse the change on switching. So such a difference may come from the face that was found, and not from the film or electrode.", "numerical_checks": "The relaxation took 6 DFT points, and left a largest force of 0.021 eV/Å. A single point with spin ended with no moment over 0.05 µB. A finer k-mesh moves PBEsol's barriers by up to 0.006 eV (0.2% of its gap), and the voltage across the film from -0.008 to -0.008 V.", "the_film's_bulk": {"lattice": "held at the film's in the plane", "atoms_in_its_cell": 12, "that_cell's_r²SCAN+rVV10_edges_A": [5.269, 5.059, 5.269], "angles_deg": [98.5, 90.0, 90.0], "gaps_eV": {"r²SCAN+rVV10": 4.23, "PBEsol": 3.68, "LDA": 3.64, "RPBE": 3.8, "TASK": 5.0, "HSE06": 5.33}, "the_polar_phase's_r²SCAN+rVV10_polarisation_across_the_film_uC_per_cm2": 54.3, "its_PBEsol_optical_permittivity": 5.43}, "the_electrodes": {"crystal": "fcc Ir", "face": "Ir(110)", "r²SCAN+rVV10_bulk_a_b_c_A": [3.847, 3.847, 3.847], "principal_strains_to_fit_the_film_percent": [-1.4, -3.1], "atomic_planes": 7, "atoms_in_its_first_plane": {"Ir": 8}}, "against_the_polar_film": {"about": "Both capacitors have the same atoms and the polar bulk's lattice in the plane, and each has its own lowest interfaces.", "this_film": "It stays monoclinic.", "the_polar_film": "It stays polar, with 108% of the bulk's polarisation across its middle.", "energy_over_the_polar_capacitor_meV_per_formula_unit": {"r²SCAN+rVV10": -24.0, "PBEsol": -43.0, "LDA": -25.0, "RPBE": -99.0, "the_methods_agree_in_sign": "yes", "PBEsol_on_a_finer_k-mesh": -41.0}, "the_same_for_the_bulk_crystals_in_that_plane_meV_per_formula_unit": {"r²SCAN+rVV10": -30.0, "PBEsol": -46.0, "LDA": -37.0, "RPBE": -71.0}, "what_the_two_interfaces_and_the_field_add_to_that_difference_J_per_m2": {"r²SCAN+rVV10": 0.06, "PBEsol": 0.03, "LDA": 0.12, "RPBE": -0.28}}, "the_film": {"outcome": "It stays monoclinic.", "between_the_outermost_cation_planes_A": 18.48, "barriers_at_the_bottom_and_top_eV": {"HSE06's edges on r²SCAN+rVV10's line-up": {"for_electrons": [1.8, 1.8], "for_holes": [3.48, 3.49]}, "r²SCAN+rVV10": {"for_electrons": [1.42, 1.41], "for_holes": [2.77, 2.78]}, "PBEsol": {"for_electrons": [1.17, 1.17], "for_holes": [2.46, 2.47]}, "LDA": {"for_electrons": [1.13, 1.12], "for_holes": [2.47, 2.48]}, "RPBE": {"for_electrons": [1.25, 1.24], "for_holes": [2.51, 2.52]}, "TASK": {"for_electrons": [1.79, 1.78], "for_holes": [3.16, 3.17]}, "PBEsol_on_a_finer_k-mesh": {"for_electrons": [1.18, 1.17], "for_holes": [2.46, 2.46]}}, "upward_field_in_the_film_MV_per_cm": {"r²SCAN+rVV10": 0.0, "PBEsol": 0.0, "LDA": 0.0, "RPBE": 0.0, "TASK": 0.0}, "r²SCAN+rVV10_in_the_middle": {"upward_polarisation_of_its_structure_at_no_field_uC_per_cm2": 0.0, "upward_displacement_field_uC_per_cm2": 0.0, "strain_across_the_film_percent": 0.9}, "r²SCAN+rVV10_cation_planes_from_the_bottom": {"height_A": [0.0, 2.65, 5.3, 7.93, 10.56, 13.19, 15.83, 18.48], "cations'_offset_above_their_layer's_anions_A": [null, 0.0, 0.0, 0.0, 0.0, 0.0, 0.0, null], "that_offset_in_the_bulk_A": [0.0, 0.0, 0.0, 0.0, 0.0, 0.0, 0.0, 0.0], "states_at_the_Fermi_level_per_eV_and_cation": [0.065, 0.0034, 0.00019, 9.3e-06, 9.3e-06, 0.00019, 0.0034, 0.066], "cations'_mean_Bader_charge_e": [2.53, 2.67, 2.67, 2.67, 2.67, 2.67, 2.67, 2.53]}, "r²SCAN+rVV10_interfaces": {"bottom": {"outermost_cations_to_the_electrode's_first_plane_A": 2.65, "that_plane's_buckling_A": 0.12, "outermost_non-metals'_heights_beyond_those_cations_A": {"O": [0.54, 0.72, 0.8, 0.8, 0.99, 1.0]}, "contacts_from_the_film_to_the_electrode": [{"pair": "O–Ir", "per_nm2": 7.5, "shortest_and_mean_A": [1.99, 2.06]}, {"pair": "Zr–Ir", "per_nm2": 17.5, "shortest_and_mean_A": [2.88, 3.22]}], "Bader_charge_of_the_electrode's_nearer_half_e_per_nm2": -0.09, "outermost_non-metals'_mean_Bader_charges_e": {"O": -1.19}, "search": "PET-MAD relaxed 192 structures, and DFT tried 4. In J/m² over the chosen one they had 0.02, 0.00, 0.05, 0.09 in r²SCAN+rVV10, roughly, and -0.00, 0.00, 0.03, 0.07 on PET-MAD."}, "top": {"outermost_cations_to_the_electrode's_first_plane_A": 2.65, "that_plane's_buckling_A": 0.12, "outermost_non-metals'_heights_beyond_those_cations_A": {"O": [0.54, 0.72, 0.8, 0.8, 0.99, 1.01]}, "contacts_from_the_film_to_the_electrode": [{"pair": "O–Ir", "per_nm2": 7.5, "shortest_and_mean_A": [1.99, 2.06]}, {"pair": "Zr–Ir", "per_nm2": 17.5, "shortest_and_mean_A": [2.88, 3.21]}], "Bader_charge_of_the_electrode's_nearer_half_e_per_nm2": -0.09, "outermost_non-metals'_mean_Bader_charges_e": {"O": -1.19}, "search": "PET-MAD relaxed 192 structures, and DFT tried 4. In J/m² over the chosen one they had 0.01, 0.00, 0.02, 0.11 in r²SCAN+rVV10, roughly, and -0.00, 0.00, 0.03, 0.07 on PET-MAD."}}, "r²SCAN+rVV10_structure": {"formula": "O96Zr48Ir56", "cell_A": [[5.269, 0.0, 0.0], [0.0, 15.177, 0.0], [-0.514, 3.796, 31.926]], "only_these_atoms_are_printed": "those from 0.7 Å inside the outermost cations' planes to 3.7 Å outside", "atoms_x_y_z_A": "Ir 1.58 12.55 -2.71; Ir 1.61 8.76 -2.69; Ir 1.58 1.10 -2.69; Ir 1.60 4.97 -2.67; Ir 4.19 1.12 -2.63; Ir 4.22 12.53 -2.61; Ir 4.22 4.91 -2.61; Ir 4.23 8.79 -2.58; O 1.68 6.19 -1.00; O 1.44 11.52 -0.99; O 1.30 1.64 -0.80; O 4.13 3.82 -0.80; O 4.41 13.49 -0.72; O 4.43 8.36 -0.54; Zr 0.21 10.14 -0.18; Zr 0.13 0.08 -0.17; Zr 0.22 5.16 -0.04; Zr 2.91 2.46 0.09; Zr 2.82 12.53 0.13; Zr 2.78 7.45 0.17; O 1.69 14.14 0.52; O 1.62 9.02 0.63; O 1.58 3.91 0.69; O 3.72 5.96 17.80; O 3.67 0.85 17.86; O 3.60 10.91 17.97; Zr 2.52 2.43 18.32; Zr 2.47 12.53 18.35; Zr 2.39 7.42 18.39; Zr 5.07 4.72 18.52; Zr 5.16 9.80 18.66; Zr 5.09 14.91 18.67; O 0.86 1.52 19.02; O 0.88 11.57 19.21; O 3.99 8.24 19.28; O 1.16 6.06 19.29; O 3.84 13.54 19.48; O 3.61 3.69 19.49; Ir 1.06 1.11 21.07; Ir 1.07 4.98 21.09; Ir 1.07 12.54 21.09; Ir 1.10 8.77 21.11; Ir 3.69 4.92 21.15; Ir 3.68 1.13 21.17; Ir 3.71 8.79 21.17; Ir 3.70 12.51 21.19"}}, "run_times": ["r²SCAN+rVV10 relaxation of the film's bulk crystal in VASP, 2 runs (12 atoms): 608 to 924 s each on 32 vCPUs (AMD EPYC).", "r²SCAN+rVV10, PBEsol, LDA, RPBE, TASK band edges of the film's bulk crystal in VASP, 2 runs (12 atoms): 92 to 101 s each on 32 vCPUs (AMD EPYC).", "HSE06 band edges of the film's bulk crystal in VASP, 2 runs (12 atoms): 2,387 to 3,858 s each on 32 vCPUs (AMD EPYC).", "r²SCAN+rVV10 Berry phases and PBEsol optical permittivity of the film's bulk crystal in VASP (12 atoms): 736 s on 32 vCPUs (AMD EPYC).", "r²SCAN+rVV10 relaxation of an electrode's bulk crystal in VASP (4 atoms): 359 s on 16 vCPUs (AMD EPYC).", "search for an interface's structure with the learned potential PET-MAD, 4 runs (128 atoms): 625 to 778 s each on 32 vCPUs (Intel Xeon).", "first relaxation of a capacitor with the learned potential PET-MAD, 16 runs (164 to 200 atoms): 13 to 23 s each on 8 vCPUs (AMD EPYC, Intel Xeon).", "r²SCAN+rVV10 relaxation of a capacitor in VASP, with steps from PET-MAD, 16 runs (164 to 200 atoms): 1,478 to 5,656 s each on 32 vCPUs (AMD EPYC, Intel Xeon).", "r²SCAN+rVV10 single point of a capacitor in VASP, with Bader charges by critic2, 2 runs (200 atoms): 1,652 to 1,839 s each on 32 vCPUs (AMD EPYC, Intel Xeon).", "PBEsol, LDA, RPBE single points of a capacitor in VASP, 2 runs (200 atoms): 1,678 to 2,299 s each on 32 vCPUs (AMD EPYC).", "PBEsol single point of a capacitor in VASP, 2 runs (200 atoms): 1,598 to 1,952 s each on 32 vCPUs (AMD EPYC).", "r²SCAN+rVV10 single point of a capacitor with spin in VASP, 2 runs (200 atoms): 3,727 to 4,599 s each on 32 vCPUs (Intel Xeon).", "TASK single point of a capacitor in VASP, 2 runs (200 atoms): 1,336 to 1,499 s each on 32 vCPUs (Intel Xeon).", "r²SCAN+rVV10 band edges and Berry phase of a crystal that repeats the film's middle in VASP, 2 runs (12 atoms): 89 to 96 s each on 32 vCPUs (AMD EPYC, Intel Xeon)."]}